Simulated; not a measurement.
{"subject": "Diffusion of Mg along the Σ9 (221)[1-10] symmetric tilt boundary of Rh (fcc)", "series": ["Solutes and the host's own atoms diffusing along the Σ9 (221)[1-10] symmetric tilt boundary of Rh (fcc), in which the moving element changes", "Diffusion of Mg along grain boundaries of Rh (fcc), in which the boundary changes", "Diffusion of Mg along the Σ9 (221)[1-10] symmetric tilt boundary of metals, in which the host changes"], "method": "Plane-wave PAW r²SCAN, at a cutoff of 450 eV, with no spin–orbit coupling, zero-point energy, tunnelling or entropy. The periodic cell has 152 sites and one defect, 9.7 Å from its images. Its size is fixed, as are the atoms at its second boundary, 12.3 Å away. The perfect crystal's cell has 108 sites, and meshes that are about as dense. A learned potential proposed the defect's forms and the hops between them, some of several atoms at once, within about 4.5 Å of the boundary. An optimiser of ours then relaxed on r²SCAN's forces the forms that might be lowest, and the forms and saddles of the lowest routes, aiming at 0.03 eV/Å, on 4 k-points and with a Gaussian smearing of 0.25 eV. Those runs had no spin. It passed by those of the host's hops that the potential, corrected by the case's DFT results, put about 0.3 eV or more under their route's top. Hops in which atoms pass from site to site in a ring round the cell were left out. Each relaxed hop was traced from end to end, in steps that move no atom by more than about 1 Å, so a short one may have no points but its ends and its top. No frequencies were calculated. Each energy is a single point on 28 k-points, with a search for lower electronic states, extrapolated from a smearing of 0.15 eV. There the program solves a few k-points and interpolates to the rest, and the search's trials take a coarser mesh. The other methods are such single points on r²SCAN's deciding structures, on 28 k-points, scaled to their own volume of Rh: PBEsol (360 eV, lengths × 0.9943) and RPBE (360 eV, lengths × 1.0142). Lengths, charges and moments are r²SCAN's. A route is a chain of hops that carries Mg on without end, at least partly along the named direction, and its migration barrier is its highest point over that defect's lowest form. A guest and its vacancy or extra atom travel together, within about half the cell's width, so routes on which they part are left out. Each activation energy counts from the lowest state in its own cell, so where the boundary binds the mover it can have a higher one than the crystal and still carry more. An activation energy adds the cost of forming that defect from the lowest state of Mg in the same cell, with the host's atoms taken from or given to the perfect crystal.", "known_errors": "In random cases without a gap, a second search, twice as hard and on another potential, changed the easiest direction's value by 0.03 eV on average (2% of the mean value), and by over 0.1 eV in 4 of 32, and the other direction's by 0.02 eV on average (1% of the mean value), and by over 0.1 eV in 3 of 32. In tests, mostly of metals' grain boundaries, a new search in a cell of about twice the area changed the easiest direction's value by 0.15 eV on average (8% of the mean value), and by over 0.1 eV in 7 of 12, and the other direction's by 0.13 eV on average (6% of the mean value), and by over 0.1 eV in 3 of 11. One ordered boundary or interface at 0 K isn't a real one, which is more disordered and has many routes.", "lab_check": "This sort missed its lab check, of activation energies in metals. Differences between guests in one metal were off by 0.41 eV, or 148% of their measured size. Differences between metals' self-diffusion were off by 0.50 eV, or 54% of their measured size. Most guests' measurements are of the triple product, which includes segregation, and were compared with the route's top over the guest in the perfect crystal. The median of three of our higher-energy boundaries stood for a polycrystal. Each was taken in its easiest direction, though a real polycrystal needs the harder ones too.", "clean_boundary": {"method": "r²SCAN", "crystal": "fcc", "sigma": 9, "disorientation_deg": 38.94, "energy_J_m2": 1.179, "excess_volume_A": 0.27, "work_of_separation_J_m2": 3.84, "roomiest_hole_radius_A": 2.08, "roomiest_hole_radius_in_the_bulk_A": 1.9, "repeat_in_coincidence_cells": 1, "found_by": "A search of 1,850 trials on interatomic potentials, ranked by the learned PET-MAD, varied the grains' slide, the boundary's number of atoms and its repeat, at the crystal's composition. r²SCAN relaxed the lowest candidates, and this is the lowest of those that ended soundly, or the simplest that ties with it."}, "in_the_perfect_crystal": [{"defect": "Mg on a site", "searched": {"PET-MAD": {"starts": 5, "forms": 1}, "r²SCAN": {"forms": 1}}, "forms": [{"form": "A", "Mg": {"neighbours_A": {"Rh": [2.7, 2.7, 2.7, 2.7, 2.7, 2.7, 2.7, 2.7, 2.7, 2.7, 2.7, 2.7]}, "next_atom_beyond_those_A": 3.78, "Voronoi_volume_A3": 14.0, "from_the_nearest_Rh_site_A": 0.0, "Bader_charge_e": 1.62}, "over_the_lowest_form_eV": {"r²SCAN": 0.0}}], "lowest_form_over_the_lowest_state_of_Mg_here_eV": {"r²SCAN": 0.0, "PBEsol": 0.0, "RPBE": 0.0}}, {"defect": "Mg in place of Rh, with one Rh vacancy", "searched": {"PET-MAD": {"starts": 20, "forms": 7, "paths": 19}, "r²SCAN": {"forms": 6, "paths": 2, "further_tops_looked_at": 5}}, "forms": [{"form": "A", "Mg": {"neighbours_A": {"Rh": [2.69, 2.69, 2.69, 2.69, 2.71, 2.71, 2.72, 2.72, 2.72, 2.72, 2.73, 2.76]}, "next_atom_beyond_those_A": 3.75, "Voronoi_volume_A3": 14.1, "from_the_nearest_Rh_site_A": 0.04, "Bader_charge_e": 1.62}, "emptiest_Rh_site_before_it_was_emptied": {"neighbours_A": {"Rh": [2.69, 2.69, 2.69, 2.69, 2.69, 2.69, 2.69, 2.69, 2.69, 2.69, 2.69, 2.69]}, "next_atom_beyond_those_A": 3.8, "Voronoi_volume_A3": 13.7}, "nearest_atom_to_that_site_now_A": 2.61, "Mg_to_that_A": 5.33, "over_the_lowest_form_eV": {"r²SCAN": 0.0}}, {"form": "B", "Mg": {"neighbours_A": {"Rh": [2.66, 2.66, 2.66, 2.66, 2.69, 2.69, 2.76, 2.76, 2.76, 2.76, 2.82]}, "next_atom_beyond_those_A": 3.65, "Voronoi_volume_A3": 15.4, "from_the_nearest_Rh_site_A": 0.14, "Bader_charge_e": 1.61}, "emptiest_Rh_site_before_it_was_emptied": {"neighbours_A": {"Rh": [2.69, 2.69, 2.69, 2.69, 2.69, 2.69, 2.69, 2.69, 2.69, 2.69, 2.69, 2.69]}, "next_atom_beyond_those_A": 3.8, "Voronoi_volume_A3": 13.7}, "nearest_atom_to_that_site_now_A": 2.55, "Mg_to_that_A": 2.55, "over_the_lowest_form_eV": {"r²SCAN": 0.04}}, {"form": "C", "Mg": {"neighbours_A": {"Rh": [2.7, 2.7, 2.7, 2.7, 2.7, 2.7, 2.7, 2.7, 2.7, 2.7, 2.71, 2.71]}, "next_atom_beyond_those_A": 3.78, "Voronoi_volume_A3": 14.0, "from_the_nearest_Rh_site_A": 0.0, "Bader_charge_e": 1.62}, "emptiest_Rh_site_before_it_was_emptied": {"neighbours_A": {"Rh": [2.69, 2.69, 2.69, 2.69, 2.69, 2.69, 2.69, 2.69, 2.69, 2.69, 2.69, 2.69]}, "next_atom_beyond_those_A": 3.8, "Voronoi_volume_A3": 13.7}, "nearest_atom_to_that_site_now_A": 2.64, "Mg_to_that_A": 6.58, "over_the_lowest_form_eV": {"r²SCAN": 0.08}}, {"form": "D", "Mg": {"neighbours_A": {"Rh": [2.69, 2.69, 2.7, 2.7, 2.7, 2.71, 2.71, 2.71, 2.71, 2.71, 2.72, 2.72]}, "next_atom_beyond_those_A": 3.78, "Voronoi_volume_A3": 14.0, "from_the_nearest_Rh_site_A": 0.01, "Bader_charge_e": 1.61}, "emptiest_Rh_site_before_it_was_emptied": {"neighbours_A": {"Rh": [2.69, 2.69, 2.69, 2.69, 2.69, 2.69, 2.69, 2.69, 2.69, 2.69, 2.69, 2.69]}, "next_atom_beyond_those_A": 3.8, "Voronoi_volume_A3": 13.7}, "nearest_atom_to_that_site_now_A": 2.63, "Mg_to_that_A": 4.65, "over_the_lowest_form_eV": {"r²SCAN": 0.08}}], "lowest_form_over_the_lowest_state_of_Mg_here_eV": {"r²SCAN": 1.74, "PBEsol": 1.97, "RPBE": 1.64}, "main_hops": [{"hop": 1, "between_forms": ["B", "B"], "atoms_that_move_A": [["Mg", 2.4]], "Mg_at_the_top": {"neighbours_A": {"Rh": [2.46, 2.46, 2.46, 2.47]}, "next_atom_beyond_those_A": 2.95, "Voronoi_volume_A3": 17.4, "Bader_charge_e": 1.6}, "top_over_its_two_ends_eV": {"r²SCAN": [0.67, 0.67]}, "top_over_the_lowest_form_eV": {"r²SCAN": 0.71}}, {"hop": 2, "between_forms": ["B", "D"], "atoms_that_move_A": [["Rh", 2.59]], "Rh_at_the_top": {"neighbours_A": {"Rh": [2.46, 2.46, 2.47, 2.47, 2.87, 2.91, 2.93, 2.93]}, "next_atom_beyond_those_A": 3.41, "Voronoi_volume_A3": 17.2, "Bader_charge_e": 0.05}, "top_over_its_two_ends_eV": {"r²SCAN": [1.81, 1.77]}, "top_over_the_lowest_form_eV": {"r²SCAN": 1.85}}], "lowest_route_in_any_direction": {"hops_in_a_repeat": 7, "repeat_A": 2.69, "highest_hop": 2, "migration_barrier_eV": {"r²SCAN": 1.85, "PBEsol": 1.95, "RPBE": 1.68}}}, {"defect": "Mg as an interstitial, or on a site beside an interstitial Rh atom", "not_calculated": "The learned potential put this defect's forms, and any routes that it found, over 1 eV above another's."}], "at_the_boundary": [{"defect": "Mg on a site", "searched": {"PET-MAD": {"starts": 23, "forms": 7}, "r²SCAN": {"forms": 4}}, "forms": [{"form": "A", "Mg": {"height_A": 3.53, "neighbours_A": {"Rh": [2.69, 2.69, 2.69, 2.69, 2.7, 2.71, 2.71, 2.71, 2.71, 2.76, 2.77, 2.77]}, "next_atom_beyond_those_A": 3.72, "Voronoi_volume_A3": 14.2, "from_the_nearest_Rh_site_A": 0.08, "Bader_charge_e": 1.62}, "over_the_lowest_form_eV": {"r²SCAN": 0.0}}, {"form": "B", "Mg": {"height_A": 0.91, "neighbours_A": {"Rh": [2.51, 2.59, 2.59, 2.72, 2.72, 2.8, 2.8, 2.83, 2.83, 2.85, 3.09]}, "next_atom_beyond_those_A": 3.56, "Voronoi_volume_A3": 15.6, "from_the_nearest_Rh_site_A": 0.19, "Bader_charge_e": 1.61}, "over_the_lowest_form_eV": {"r²SCAN": 0.07}}], "lowest_form_over_the_lowest_state_of_Mg_here_eV": {"r²SCAN": 0.0, "PBEsol": 0.0, "RPBE": 0.0}}, {"defect": "Mg in place of Rh, with one Rh vacancy", "searched": {"PET-MAD": {"starts": 176, "forms": 145, "paths": 251}, "r²SCAN": {"forms": 9, "paths": 8, "further_tops_looked_at": 3}}, "forms": [{"form": "A", "Mg": {"height_A": 0.14, "neighbours_A": {"Rh": [2.76, 2.77, 2.83, 2.83, 2.87, 2.89, 2.89, 2.89, 2.9, 3.09, 3.1]}, "next_atom_beyond_those_A": 3.41, "Voronoi_volume_A3": 18.4, "from_the_nearest_Rh_site_A": 1.06, "Bader_charge_e": 1.62}, "emptiest_Rh_site_before_it_was_emptied": {"height_A": 0.55, "neighbours_A": {"Rh": [2.49, 2.6, 2.6, 2.62, 2.64, 2.64, 2.65, 2.65, 2.69, 2.69]}, "next_atom_beyond_those_A": 3.67, "Voronoi_volume_A3": 14.1}, "nearest_atom_to_that_site_now_A": 1.58, "Mg_to_that_A": 1.58, "over_the_lowest_form_eV": {"r²SCAN": 0.0}}, {"form": "B", "Mg": {"height_A": 0.69, "neighbours_A": {"Rh": [2.54, 2.61, 2.62, 2.73, 2.76, 2.79, 2.84, 2.94, 2.96, 2.98, 3.01]}, "next_atom_beyond_those_A": 3.32, "Voronoi_volume_A3": 16.1, "from_the_nearest_Rh_site_A": 0.41, "Bader_charge_e": 1.62}, "emptiest_Rh_site_before_it_was_emptied": {"height_A": 1.1, "neighbours_A": {"Rh": [2.49, 2.6, 2.6, 2.67, 2.67, 2.69, 2.69, 2.69, 2.76, 2.76]}, "next_atom_beyond_those_A": 3.26, "Voronoi_volume_A3": 14.9}, "nearest_atom_to_that_site_now_A": 2.24, "Mg_to_that_A": 4.6, "over_the_lowest_form_eV": {"r²SCAN": 0.7}}, {"form": "C", "Mg": {"height_A": 0.95, "neighbours_A": {"Rh": [2.5, 2.54, 2.67, 2.7, 2.76, 2.81, 2.87, 2.93, 2.93, 3.14]}, "next_atom_beyond_those_A": 3.38, "Voronoi_volume_A3": 17.3, "from_the_nearest_Rh_site_A": 0.29, "Bader_charge_e": 1.6}, "emptiest_Rh_site_before_it_was_emptied": {"height_A": 1.1, "neighbours_A": {"Rh": [2.49, 2.6, 2.6, 2.67, 2.67, 2.69, 2.69, 2.69, 2.76, 2.76]}, "next_atom_beyond_those_A": 3.26, "Voronoi_volume_A3": 14.9}, "nearest_atom_to_that_site_now_A": 2.39, "Mg_to_that_A": 2.45, "over_the_lowest_form_eV": {"r²SCAN": 0.85}}, {"form": "D", "Mg": {"height_A": 0.99, "neighbours_A": {"Rh": [2.5, 2.54, 2.63, 2.72, 2.74, 2.76, 2.78, 2.79, 2.83, 2.84]}, "next_atom_beyond_those_A": 3.19, "Voronoi_volume_A3": 15.4, "from_the_nearest_Rh_site_A": 0.13, "Bader_charge_e": 1.6}, "emptiest_Rh_site_before_it_was_emptied": {"height_A": 0.55, "neighbours_A": {"Rh": [2.49, 2.6, 2.6, 2.62, 2.64, 2.64, 2.65, 2.65, 2.69, 2.69]}, "next_atom_beyond_those_A": 3.67, "Voronoi_volume_A3": 14.1}, "nearest_atom_to_that_site_now_A": 1.73, "Mg_to_that_A": 3.58, "host_atoms_well_off_their_sites": 1, "over_the_lowest_form_eV": {"r²SCAN": 1.02}}, {"form": "E", "Mg": {"height_A": 0.51, "neighbours_A": {"Rh": [2.56, 2.61, 2.63, 2.64, 2.65, 2.66, 2.66, 2.68, 2.75, 2.76]}, "next_atom_beyond_those_A": 3.58, "Voronoi_volume_A3": 14.6, "from_the_nearest_Rh_site_A": 0.04, "Bader_charge_e": 1.59}, "emptiest_Rh_site_before_it_was_emptied": {"height_A": 0.55, "neighbours_A": {"Rh": [2.49, 2.6, 2.6, 2.62, 2.64, 2.64, 2.65, 2.65, 2.69, 2.69]}, "next_atom_beyond_those_A": 3.67, "Voronoi_volume_A3": 14.1}, "nearest_atom_to_that_site_now_A": 1.68, "Mg_to_that_A": 4.36, "host_atoms_well_off_their_sites": 1, "over_the_lowest_form_eV": {"r²SCAN": 1.27}}, {"form": "F", "Mg": {"height_A": 0.54, "neighbours_A": {"Rh": [2.53, 2.63, 2.64, 2.64, 2.65, 2.66, 2.66, 2.66, 2.71, 2.72]}, "next_atom_beyond_those_A": 3.63, "Voronoi_volume_A3": 14.5, "from_the_nearest_Rh_site_A": 0.04, "Bader_charge_e": 1.59}, "emptiest_Rh_site_before_it_was_emptied": {"height_A": 1.1, "neighbours_A": {"Rh": [2.49, 2.6, 2.6, 2.67, 2.67, 2.69, 2.69, 2.69, 2.76, 2.76]}, "next_atom_beyond_those_A": 3.26, "Voronoi_volume_A3": 14.9}, "nearest_atom_to_that_site_now_A": 2.38, "Mg_to_that_A": 3.65, "over_the_lowest_form_eV": {"r²SCAN": 1.31}}], "lowest_form_over_the_lowest_state_of_Mg_here_eV": {"r²SCAN": 0.55, "PBEsol": 0.5, "RPBE": 0.43}, "main_hops": [{"hop": 1, "between_forms": ["C", "C"], "atoms_that_move_A": [["Mg", 2.21]], "Mg_at_the_top": {"height_A": 0.78, "neighbours_A": {"Rh": [2.44, 2.61, 2.64, 2.65, 2.65]}, "next_atom_beyond_those_A": 3.12, "Voronoi_volume_A3": 18.6, "Bader_charge_e": 1.6}, "top_over_its_two_ends_eV": {"r²SCAN": [0.18, 0.18]}, "top_over_the_lowest_form_eV": {"r²SCAN": 1.04}}, {"hop": 2, "between_forms": ["D", "B"], "atoms_that_move_A": [["Rh", 2.44], ["Rh", 0.94]], "Rh_at_the_top": {"height_A": 0.31, "neighbours_A": {"Rh": [2.38, 2.49, 2.49, 2.64, 2.66, 2.67]}, "next_atom_beyond_those_A": 3.03, "Voronoi_volume_A3": 16.1, "Bader_charge_e": 0.02}, "top_over_its_two_ends_eV": {"r²SCAN": [0.48, 0.8]}, "top_over_the_lowest_form_eV": {"r²SCAN": 1.5}}, {"hop": 3, "between_forms": ["A", "E"], "atoms_that_move_A": [["Rh", 2.33], ["Mg", 1.54], ["Rh", 0.97]], "Mg_at_the_top": {"height_A": 0.44, "neighbours_A": {"Rh": [2.57, 2.58, 2.64, 2.66, 2.67, 2.71, 2.71, 2.71, 2.73, 2.79]}, "next_atom_beyond_those_A": 3.38, "Voronoi_volume_A3": 14.7, "Bader_charge_e": 1.59}, "top_over_its_two_ends_eV": {"r²SCAN": [1.57, 0.31]}, "top_over_the_lowest_form_eV": {"r²SCAN": 1.57}}, {"hop": 4, "between_forms": ["E", "F"], "atoms_that_move_A": [["Rh", 2.39], ["Rh", 0.97]], "Rh_at_the_top": {"height_A": 0.39, "neighbours_A": {"Rh": [2.41, 2.5, 2.55, 2.61, 2.61, 2.64]}, "next_atom_beyond_those_A": 3.02, "Voronoi_volume_A3": 16.5, "Bader_charge_e": 0.01}, "top_over_its_two_ends_eV": {"r²SCAN": [0.77, 0.73]}, "top_over_the_lowest_form_eV": {"r²SCAN": 2.04}}], "lowest_route_along_[1-10]": {"hops_in_a_repeat": 7, "repeat_A": {"[1-10]": 2.69, "[11-4]": 0.0}, "highest_hop": 2, "migration_barrier_eV": {"r²SCAN": 1.5, "PBEsol": 1.65, "RPBE": 1.4}}, "lowest_route_along_[11-4]": {"hops_in_a_repeat": 22, "repeat_A": {"[1-10]": 2.69, "[11-4]": 8.06}, "highest_hop": 4, "migration_barrier_eV": {"r²SCAN": 2.04, "PBEsol": 2.19, "RPBE": 1.89}}}, {"defect": "Mg as an interstitial, or on a site beside an interstitial Rh atom", "searched": {"PET-MAD": {"starts": 143, "forms": 30, "paths": 424}, "r²SCAN": {"forms": 16, "paths": 11, "further_tops_looked_at": 3}}, "forms": [{"form": "A", "Mg": {"height_A": 0.48, "neighbours_A": {"Rh": [2.3, 2.37, 2.37, 2.42, 2.5, 2.5, 2.55, 2.56]}, "next_atom_beyond_those_A": 3.33, "Voronoi_volume_A3": 12.5, "from_the_nearest_Rh_site_A": 2.01, "Bader_charge_e": 1.57}, "over_the_lowest_form_eV": {"r²SCAN": 0.0}}, {"form": "B", "Mg": {"height_A": 1.59, "neighbours_A": {"Rh": [2.59, 2.62, 2.63, 2.66, 2.66, 2.69, 2.75, 2.8, 2.87, 2.95, 2.97, 3.11]}, "next_atom_beyond_those_A": 3.48, "Voronoi_volume_A3": 15.2, "from_the_nearest_Rh_site_A": 0.24, "Bader_charge_e": 1.61}, "Rh_atom_farthest_off_a_site": {"height_A": 0.32, "neighbours_A": {"Rh": [2.36, 2.36, 2.42, 2.44, 2.52, 2.54, 2.54, 2.58]}, "next_atom_beyond_those_A": 3.32, "Voronoi_volume_A3": 12.9, "from_the_nearest_Rh_site_A": 1.95}, "Mg_to_that_A": 4.36, "host_atoms_well_off_their_sites": 1, "over_the_lowest_form_eV": {"r²SCAN": 0.1}}, {"form": "C", "Mg": {"height_A": 2.2, "neighbours_A": {"Rh": [2.66, 2.66, 2.67, 2.68, 2.75, 2.77, 2.78, 2.79, 2.79, 2.79, 2.89, 3.15]}, "next_atom_beyond_those_A": 3.64, "Voronoi_volume_A3": 15.5, "from_the_nearest_Rh_site_A": 0.19, "Bader_charge_e": 1.61}, "Rh_atom_farthest_off_a_site": {"height_A": 0.4, "neighbours_A": {"Rh": [2.34, 2.37, 2.39, 2.45, 2.51, 2.55, 2.57, 2.57]}, "next_atom_beyond_those_A": 3.15, "Voronoi_volume_A3": 12.8, "from_the_nearest_Rh_site_A": 1.96}, "Mg_to_that_A": 3.15, "host_atoms_well_off_their_sites": 1, "over_the_lowest_form_eV": {"r²SCAN": 0.11}}, {"form": "D", "Mg": {"height_A": 1.3, "neighbours_A": {"Rh": [2.38, 2.53, 2.54, 2.58, 2.64, 2.65, 2.66, 2.71, 2.86, 3.02, 3.15]}, "next_atom_beyond_those_A": 3.49, "Voronoi_volume_A3": 14.3, "from_the_nearest_Rh_site_A": 0.3, "Bader_charge_e": 1.6}, "Rh_atom_farthest_off_a_site": {"height_A": 0.35, "neighbours_A": {"Rh": [2.31, 2.4, 2.44, 2.5, 2.54, 2.55, 2.6], "Mg": [2.38]}, "next_atom_beyond_those_A": 3.26, "Voronoi_volume_A3": 12.8, "from_the_nearest_Rh_site_A": 1.91}, "Mg_to_that_A": 2.38, "host_atoms_well_off_their_sites": 1, "over_the_lowest_form_eV": {"r²SCAN": 0.28}}, {"form": "E", "Mg": {"height_A": 1.82, "neighbours_A": {"Rh": [2.53, 2.59, 2.67, 2.68, 2.68, 2.7, 2.71, 2.74, 2.79, 2.82, 2.88, 2.88]}, "next_atom_beyond_those_A": 3.69, "Voronoi_volume_A3": 14.3, "from_the_nearest_Rh_site_A": 0.19, "Bader_charge_e": 1.6}, "Rh_atom_farthest_off_a_site": {"height_A": 0.39, "neighbours_A": {"Rh": [2.36, 2.37, 2.38, 2.44, 2.51, 2.56, 2.57], "Mg": [2.53]}, "next_atom_beyond_those_A": 3.36, "Voronoi_volume_A3": 12.8, "from_the_nearest_Rh_site_A": 2.02}, "Mg_to_that_A": 2.53, "host_atoms_well_off_their_sites": 1, "over_the_lowest_form_eV": {"r²SCAN": 0.34}}], "lowest_form_over_the_lowest_state_of_Mg_here_eV": {"r²SCAN": 1.85, "PBEsol": 1.94, "RPBE": 1.79}, "main_hops": [{"hop": 1, "between_forms": ["A", "A"], "atoms_that_move_A": [["Mg", 2.71]], "Mg_at_the_top": {"height_A": 0.71, "neighbours_A": {"Rh": [2.25, 2.27, 2.38, 2.44, 2.44, 2.7, 2.7]}, "next_atom_beyond_those_A": 3.19, "Voronoi_volume_A3": 13.3, "Bader_charge_e": 1.58}, "top_over_its_two_ends_eV": {"r²SCAN": [0.59, 0.59]}, "top_over_the_lowest_form_eV": {"r²SCAN": 0.59}}, {"hop": 2, "between_forms": ["D", "E"], "atoms_that_move_A": [["Mg", 2.49], ["Rh", 2.29], ["Rh", 2.07]], "Mg_at_the_top": {"height_A": 1.73, "neighbours_A": {"Rh": [2.4, 2.42, 2.43, 2.47, 2.53, 2.7, 2.77, 2.77, 2.9]}, "next_atom_beyond_those_A": 3.03, "Voronoi_volume_A3": 13.6, "Bader_charge_e": 1.58}, "top_over_its_two_ends_eV": {"r²SCAN": [1.11, 1.05]}, "top_over_the_lowest_form_eV": {"r²SCAN": 1.39}}], "lowest_route_along_[1-10]": {"hops_in_a_repeat": 1, "repeat_A": {"[1-10]": 2.69, "[11-4]": 0.0}, "highest_hop": 1, "migration_barrier_eV": {"r²SCAN": 0.59, "PBEsol": 0.61, "RPBE": 0.53}}, "lowest_route_along_[11-4]": {"hops_in_a_repeat": 14, "repeat_A": {"[1-10]": 2.69, "[11-4]": 8.06}, "highest_hop": 2, "migration_barrier_eV": {"r²SCAN": 1.39, "PBEsol": 1.44, "RPBE": 1.19}}}], "result": {"in the perfect crystal": {"carried_in_r²SCAN_by": "Mg in place of Rh, with one Rh vacancy", "activation_energy_eV": {"r²SCAN": 3.59, "PBEsol": 3.92, "RPBE": 3.31}}, "along [1-10]": {"carried_in_r²SCAN_by": "Mg in place of Rh, with one Rh vacancy", "activation_energy_eV": {"r²SCAN": 2.05, "PBEsol": 2.14, "RPBE": 1.83}}, "along [11-4]": {"carried_in_r²SCAN_by": "Mg in place of Rh, with one Rh vacancy", "activation_energy_eV": {"r²SCAN": 2.58, "PBEsol": 2.69, "RPBE": 2.33}}, "segregation_energy_eV_negative_if_bound": {"r²SCAN": -0.18, "PBEsol": -0.17, "RPBE": -0.16}, "easiest_top_over_the_lowest_state_in_the_perfect_crystal_eV": {"r²SCAN": 1.87, "PBEsol": 1.97, "RPBE": 1.67}, "easiest_direction_less_the_perfect_crystal_eV": {"r²SCAN": -1.55, "PBEsol": -1.78, "RPBE": -1.49}, "agreement": "The methods agree on the sign. In r²SCAN, PBEsol and RPBE the activation energy is lower along the boundary. They span 0.29 eV, or 16% of the largest.", "with_the_segregation_energy_counted": {"about": "That difference plus the segregation energy is the change in the activation energy of the flux of Mg, while it's dilute and in equilibrium with the perfect crystal. A strongly bound one soon fills its sites, and then gains less.", "easiest_direction_less_the_perfect_crystal_eV": {"r²SCAN": -1.72, "PBEsol": -1.95, "RPBE": -1.64}, "agreement": "The methods agree on the sign. In r²SCAN, PBEsol and RPBE that flux has a lower activation energy along the boundary. They span 0.31 eV, or 16% of the largest."}, "log10_rates": {"about": "The common logarithm of (kT/h) exp(−E/kT), per second, with that activation energy as E. The prefactor is assumed, and entropies and correlation are left out, so it may be off by a few powers of ten.", "at_100_C": {"easiest direction": {"r²SCAN": -14.8, "PBEsol": -16.0, "RPBE": -11.8, "spread": 4.2}, "perfect crystal": {"r²SCAN": -35.6, "PBEsol": -40.1, "RPBE": -31.8, "spread": 8.3}}, "at_400_C": {"easiest direction": {"r²SCAN": -2.2, "PBEsol": -2.9, "RPBE": -0.6, "spread": 2.3}, "perfect crystal": {"r²SCAN": -13.7, "PBEsol": -16.2, "RPBE": -11.6, "spread": 4.6}}}}, "structures": {"of": "Mg in place of Rh, with one Rh vacancy, at the boundary, relaxed in r²SCAN", "cell_A": [[5.3749, 8.0623, 0.0], [-5.3749, 8.0623, 0.0], [0.0, 0.0, 24.6096]], "boundary_at_z_A": 12.3, "symbols": "Rh Rh Rh Rh Rh Rh Rh Rh Rh Rh Rh Rh Rh Rh Rh Rh Rh Rh Rh Rh Rh Rh Rh Rh Rh Rh Rh Rh Rh Rh Rh Rh Rh Rh Rh Rh Rh Rh Rh Rh Rh Rh Rh Rh Rh Rh Rh Rh Rh Rh Rh Rh Rh Rh Rh Rh Rh Rh Rh Rh Rh Rh Rh Rh Rh Rh Rh Rh Rh Rh Rh Rh Rh Rh Rh Rh Rh Rh Rh Rh Rh Rh Rh Rh Rh Rh Rh Rh Rh Rh Rh Rh Rh Rh Rh Rh Rh Rh Rh Rh Rh Rh Rh Rh Rh Rh Rh Rh Rh Rh Rh Rh Rh Rh Rh Rh Rh Rh Rh Rh Rh Rh Rh Rh Rh Rh Rh Rh Rh Rh Rh Rh Rh Rh Rh Rh Rh Rh Rh Rh Rh Rh Rh Rh Rh Rh Rh Rh Rh Rh Mg", "lowest_form_A": [[-2.02, 10.11, 0.55], [-0.67, 12.27, 1.1], [-2.02, 14.61, 1.68], [-0.67, 10.58, 22.92], [-2.02, 8.24, 23.51], [-0.67, 14.14, 24.06], [0.67, 2.05, 0.55], [2.02, 4.21, 1.1], [0.67, 6.54, 1.68], [2.02, 2.51, 22.92], [0.67, 0.18, 23.51], [2.02, 6.08, 24.06], [0.67, 10.11, 0.55], [2.02, 12.27, 1.1], [0.67, 14.61, 1.68], [2.02, 10.58, 22.92], [0.67, 8.24, 23.51], [2.02, 14.14, 24.06], [3.36, 10.11, 0.55], [4.7, 12.27, 1.1], [3.36, 14.61, 1.68], [4.7, 10.58, 22.92], [3.36, 8.24, 23.51], [4.7, 14.14, 24.06], [-0.67, 8.73, 2.37], [-2.02, 10.98, 3.02], [-0.67, 13.22, 3.63], [-2.02, 15.44, 4.26], [-0.67, 9.61, 4.92], [-2.02, 11.87, 5.54], [-0.67, 14.09, 6.18], [-2.02, 8.25, 6.8], [-0.67, 10.52, 7.42], [-2.02, 12.75, 8.08], [-0.67, 14.97, 8.8], [-2.02, 9.16, 9.3], [-0.67, 11.42, 9.96], [-2.01, 13.57, 10.7], [-2.02, 10.03, 11.77], [-1.98, 12.04, 13.29], [-0.68, 9.63, 13.98], [-2.03, 15.48, 14.65], [-0.67, 13.25, 15.23], [-2.01, 11.0, 15.87], [-0.67, 8.77, 16.53], [-2.01, 14.58, 17.19], [-0.67, 12.33, 17.78], [-2.02, 10.1, 18.43], [-0.67, 15.94, 19.08], [-2.02, 13.68, 19.69], [-0.67, 11.44, 20.34], [-2.02, 9.21, 20.98], [-0.67, 15.02, 21.59], [-2.02, 12.77, 22.24], [2.02, 0.66, 2.37], [0.67, 2.91, 3.02], [2.02, 5.16, 3.61], [0.67, 7.38, 4.25], [2.01, 1.55, 4.91], [0.67, 3.81, 5.52], [2.02, 6.03, 6.16], [0.66, 0.18, 6.81], [2.01, 2.44, 7.41], [0.67, 4.69, 8.07], [2.03, 6.9, 8.72], [0.65, 1.08, 9.31], [2.01, 3.33, 9.95], [0.68, 5.52, 10.64], [2.02, 7.88, 11.18], [0.62, 1.92, 11.76], [2.01, 6.06, 12.86], [0.67, 3.88, 13.36], [2.01, 1.57, 13.98], [0.67, 7.43, 14.66], [2.04, 5.17, 15.28], [0.68, 2.93, 15.91], [2.02, 0.7, 16.54], [0.67, 6.51, 17.19], [2.02, 4.26, 17.81], [0.67, 2.04, 18.45], [2.02, 7.88, 19.08], [0.67, 5.61, 19.69], [2.01, 3.37, 20.36], [0.67, 1.14, 20.99], [2.01, 6.96, 21.59], [0.67, 4.7, 22.24], [2.02, 8.73, 2.37], [0.67, 10.98, 3.02], [2.01, 13.22, 3.61], [0.67, 15.44, 4.26], [2.02, 9.62, 4.91], [0.68, 11.87, 5.54], [2.01, 14.1, 6.16], [0.68, 8.25, 6.8], [2.02, 10.51, 7.41], [0.68, 12.75, 8.08], [2.0, 14.96, 8.72], [0.68, 9.16, 9.3], [2.02, 11.4, 9.95], [0.66, 13.56, 10.7], [2.01, 15.94, 11.18], [0.68, 10.04, 11.77], [2.01, 14.12, 12.86], [0.64, 12.04, 13.29], [2.01, 9.63, 13.98], [0.68, 15.48, 14.65], [1.99, 13.24, 15.28], [0.66, 11.0, 15.87], [2.01, 8.77, 16.54], [0.67, 14.58, 17.19], [2.01, 12.32, 17.8], [0.67, 10.1, 18.43], [2.02, 15.94, 19.08], [0.67, 13.68, 19.69], [2.01, 11.43, 20.36], [0.67, 9.21, 20.98], [2.02, 15.02, 21.59], [0.67, 12.77, 22.24], [4.7, 8.72, 2.37], [3.36, 10.97, 3.02], [4.7, 13.22, 3.61], [3.36, 15.44, 4.25], [4.7, 9.61, 4.91], [3.36, 11.88, 5.52], [4.7, 14.1, 6.16], [3.37, 8.25, 6.81], [4.7, 10.51, 7.41], [3.36, 12.75, 8.07], [4.7, 14.97, 8.71], [3.38, 9.14, 9.31], [4.7, 11.39, 9.95], [3.35, 13.58, 10.64], [4.7, 15.95, 11.2], [3.4, 9.98, 11.76], [4.7, 14.1, 12.85], [3.35, 11.94, 13.36], [4.7, 9.63, 14.01], [3.36, 15.49, 14.66], [4.7, 13.22, 15.29], [3.35, 10.99, 15.91], [4.7, 8.76, 16.54], [3.36, 14.57, 17.19], [4.7, 12.32, 17.81], [3.36, 10.1, 18.45], [4.7, 15.94, 19.08], [3.36, 13.68, 19.69], [4.7, 11.44, 20.36], [3.36, 9.21, 20.99], [4.7, 15.02, 21.59], [3.36, 12.77, 22.24], [-0.68, 15.49, 12.16]], "top_of_the_easiest_route_A": [[-2.02, 10.11, 0.55], [-0.67, 12.27, 1.1], [-2.02, 14.61, 1.68], [-0.67, 10.58, 22.92], [-2.02, 8.24, 23.51], [-0.67, 14.14, 24.06], [0.67, 2.05, 0.55], [2.02, 4.21, 1.1], [0.67, 6.54, 1.68], [2.02, 2.51, 22.92], [0.67, 0.18, 23.51], [2.02, 6.08, 24.06], [0.67, 10.11, 0.55], [2.02, 12.27, 1.1], [0.67, 14.61, 1.68], [2.02, 10.58, 22.92], [0.67, 8.24, 23.51], [2.02, 14.14, 24.06], [3.36, 10.11, 0.55], [4.7, 12.27, 1.1], [3.36, 14.61, 1.68], [4.7, 10.58, 22.92], [3.36, 8.24, 23.51], [4.7, 14.14, 24.06], [-0.67, 8.74, 2.37], [-2.01, 11.0, 3.02], [-0.66, 13.25, 3.63], [-2.01, 15.48, 4.25], [-0.66, 9.67, 4.91], [-2.0, 11.92, 5.55], [-0.66, 14.16, 6.15], [-2.0, 8.34, 6.81], [-0.65, 10.59, 7.44], [-1.99, 12.84, 8.07], [-0.64, 15.1, 8.7], [-1.99, 9.27, 9.37], [-0.65, 11.52, 10.0], [-2.0, 13.77, 10.52], [-2.0, 10.25, 11.88], [-0.74, 13.76, 12.81], [-3.12, 13.06, 12.62], [-0.69, 9.54, 13.96], [-2.04, 15.33, 14.54], [-0.72, 13.14, 15.3], [-2.04, 10.9, 15.85], [-0.68, 8.67, 16.51], [-2.04, 14.5, 17.18], [-0.7, 12.25, 17.81], [-2.03, 10.02, 18.42], [-0.69, 15.88, 19.09], [-2.03, 13.62, 19.69], [-0.68, 11.39, 20.35], [-2.02, 9.17, 20.97], [-0.68, 14.99, 21.6], [-2.02, 12.75, 22.23], [2.02, 0.68, 2.37], [0.68, 2.94, 3.02], [2.02, 5.19, 3.63], [0.68, 7.42, 4.25], [2.03, 1.61, 4.91], [0.68, 3.86, 5.55], [2.03, 6.09, 6.17], [0.69, 0.27, 6.79], [2.04, 2.53, 7.43], [0.68, 4.77, 8.09], [2.04, 7.04, 8.7], [0.7, 1.19, 9.32], [2.03, 3.46, 10.0], [0.72, 5.71, 10.6], [1.95, 7.6, 12.12], [0.66, 2.04, 11.77], [0.52, 3.69, 13.59], [1.98, 1.45, 13.95], [0.67, 7.32, 14.59], [2.0, 5.08, 15.26], [0.66, 2.82, 15.97], [1.98, 0.6, 16.52], [0.66, 6.45, 17.19], [2.0, 4.19, 17.8], [0.65, 1.96, 18.45], [2.0, 7.82, 19.08], [0.66, 5.57, 19.7], [2.0, 3.33, 20.35], [0.66, 1.11, 21.0], [2.01, 6.93, 21.59], [0.67, 4.69, 22.24], [2.02, 8.74, 2.37], [0.68, 11.0, 3.02], [2.02, 13.25, 3.62], [0.68, 15.48, 4.25], [2.03, 9.67, 4.91], [0.69, 11.92, 5.54], [2.03, 14.16, 6.17], [0.69, 8.33, 6.8], [2.02, 10.58, 7.41], [0.7, 12.84, 8.08], [2.03, 15.08, 8.72], [0.7, 9.23, 9.32], [2.03, 11.47, 9.96], [0.71, 13.72, 10.6], [2.08, 16.04, 11.28], [0.72, 10.02, 11.76], [2.03, 14.01, 12.82], [0.69, 11.83, 13.45], [2.0, 9.53, 14.01], [0.63, 15.36, 14.58], [1.99, 13.16, 15.31], [0.64, 10.9, 15.91], [2.0, 8.67, 16.54], [0.64, 14.5, 17.19], [2.0, 12.26, 17.81], [0.66, 10.03, 18.44], [1.99, 15.88, 19.08], [0.65, 13.63, 19.7], [2.0, 11.39, 20.36], [0.66, 9.17, 20.99], [2.01, 15.0, 21.59], [0.67, 12.75, 22.24], [4.71, 8.74, 2.37], [3.36, 11.0, 3.02], [4.71, 13.25, 3.62], [3.37, 15.48, 4.26], [4.72, 9.67, 4.91], [3.37, 11.93, 5.53], [4.72, 14.16, 6.17], [3.38, 8.33, 6.79], [4.72, 10.58, 7.43], [3.37, 12.83, 8.08], [4.72, 15.08, 8.71], [3.37, 9.25, 9.31], [4.71, 11.48, 9.99], [3.38, 13.7, 10.6], [4.73, 16.01, 11.28], [3.3, 9.99, 11.76], [4.74, 13.97, 12.83], [3.33, 11.87, 13.42], [4.68, 9.5, 13.99], [3.34, 15.4, 14.64], [4.67, 13.18, 15.33], [3.34, 10.9, 15.93], [4.67, 8.65, 16.51], [3.34, 14.52, 17.2], [4.69, 12.26, 17.83], [3.34, 10.03, 18.45], [4.7, 15.88, 19.07], [3.35, 13.63, 19.7], [4.69, 11.39, 20.36], [3.35, 9.17, 20.99], [4.7, 15.0, 21.59], [3.35, 12.75, 22.24], [-0.65, 15.94, 11.49]]}, "run_times": ["search for forms and paths on the learned potential PET-MAD, 19 runs (107 to 153 atoms): 2 to 2,742 s each on 8 vCPUs (AMD EPYC, Intel Xeon).", "search for forms and paths on the learned potential PET-MAD, 2 runs (151 to 153 atoms): 1,599 to 2,468 s each on 16 vCPUs (AMD EPYC).", "force constants on the learned potential PET-MAD, from which DFT's optimiser starts, 20 runs (151 to 153 atoms): 43 to 350 s each on 8 vCPUs (AMD EPYC, Intel Xeon).", "r²SCAN relaxations of forms, paths and saddles in the DFT code, 22 runs (151 to 153 atoms): 12 to 86 s each on one H100.", "r²SCAN single point, with a search for lower electronic states, in the DFT code, 26 runs (107 to 153 atoms): 33 to 84 s each on one H100.", "PBEsol stresses of the perfect crystal, for its lattice, in the DFT code (1 atoms): 6 s on 16 vCPUs (AMD EPYC).", "PBEsol single point, with a search for lower electronic states, in the DFT code, 7 runs (151 to 153 atoms): 24 to 26 s each on one H100.", "RPBE stresses of the perfect crystal, for its lattice, in the DFT code (1 atoms): 5 s on 16 vCPUs (AMD EPYC).", "RPBE single point, with a search for lower electronic states, in the DFT code, 7 runs (151 to 153 atoms): 25 to 34 s each on one H100.", "r²SCAN single point, with a search for lower electronic states, in the DFT code, 2 runs (108 to 152 atoms): 39 to 58 s each on one H200.", "PBEsol single point, with a search for lower electronic states, in the DFT code (152 atoms): 22 s on one H200.", "RPBE single point, with a search for lower electronic states, in the DFT code (152 atoms): 24 s on one H200.", "r²SCAN relaxations of forms, paths and saddles in the DFT code, 8 runs (107 to 108 atoms): 243 to 603 s each on 8 vCPUs (AMD EPYC, AMD EPYC 9755, Intel Xeon, Intel Xeon 6975P-C).", "PBEsol single point, with a search for lower electronic states, in the DFT code, 5 runs (107 to 108 atoms): 139 to 614 s each on 8 vCPUs (AMD EPYC, AMD EPYC 9755, Intel Xeon Platinum 8488C).", "RPBE single point, with a search for lower electronic states, in the DFT code, 5 runs (107 to 108 atoms): 259 to 906 s each on 8 vCPUs (AMD EPYC, AMD EPYC 9755, Intel Xeon, Intel Xeon 6975P-C)."]}